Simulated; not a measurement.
{"property": "segregation of a dopant, solute or vacancy to a planar fault", "host": "CdSe", "host_structure": "wurtzite", "fault": "I2 stacking fault on (0 0 0 1)", "guest": "I on a site of Se, at a charge of +1", "series": ["Guests on sites of Se at the I2 stacking fault on (0 0 0 1) in wurtzite CdSe"], "definition": "A segregation energy is that of the cell with the guest at a site, less that with it at the reference, 13.7 Å from the fault's middle. A negative one means that the fault binds the guest. The cell has a uniform background of opposite charge, and no free carriers. The record is for this charge alone, which needn't be the stable one. The fault is polar: in r²SCAN an electron's potential energy steps by −0.051 eV across it, as the height rises towards the cation face. So a positive guest lies 0.051 eV higher anywhere above the fault, until free carriers screen the step. Its energies are shifted to count from the crystal on the other side, with the repeated cell's own field taken out. Every method takes r²SCAN's step, so they agree more than they otherwise would. ", "method": "r²SCAN in VASP 6.6.1, with plane waves and PAW, in a fixed periodic cell of 192 sites, in which the faults lie 28 Å apart and the guest 15.1 Å from its images. The learned potential PET-MAD, which knows no charge, relaxed 20 starts, with the guest or its neighbours pushed off each site. r²SCAN relaxed every atom, from each ideal site, shaken and without symmetry. It took the PAW files Se, Cd and I, and our own optimiser moved the atoms. Any Bader charges are critic2's, on VASP's grid, and any moments are within the PAW spheres. The plane waves had a cutoff of 350 eV, with Gaussian smearing of 0.01 eV, and energies are taken to zero width. The k-mesh was 2×2×1, shifted off Γ. Each final structure was run with and without spin, unless it had closed shells and a gap of over 0.4 eV, and the lower state kept. HSE06 and PBEsol repeated the main sites as single points on r²SCAN's structures, at 350 and 350 eV. The structures were scaled by 0.992 for PBEsol, which brings the pure host to that functional's own volume. HSE06 began from r²SCAN's spin, at the one k-point (¼, ¼, ¼) and with a coarser grid for the orbitals, and its energies add r²SCAN's change from those to its own mesh and grid. There is no spin–orbit coupling, and no vibration or temperature. Neighbours are listed out to 3.24 Å, or to 1.22 times the nearest one's distance if that is more. The clean fault's and the perfect crystal's values are from smaller cells, with their own meshes and cutoffs. VASP's warning BRMIX is harmless where it comes from starting a charged cell with neutral atoms' densities.", "known_errors": "No segregation energy has been checked against a measurement. Wider or longer cells moved ten guests' energies by 0.003 eV (3%) on average, and at most by 0.019. A search with about three times the starts, and harder shakes, changed one of 32 cases drawn at random by over 0.01 eV: an interstitial H, by 0.08. None of those guests had a lone pair. Any checks and tests that are quoted were made in another program, our DFT code, on like cells. On 33 cases in semiconductors, the two programs' segregation energies differed on average by 0.005 eV (2%) in r²SCAN and 0.004 (2%) in HSE06, and at most by 0.04 of 1.5 eV.", "segregation_energy_on_the_site_nearest_the_fault's_middle_eV": {"r2SCAN": 0.016, "HSE06": 0.012, "PBEsol": 0.019}, "agreement": "The methods agree on the sign. They span 0.007, or 45% of their mean size.", "lowest_site_near_the_fault": {"height_ang": -3.98, "segregation_energy_eV": {"r2SCAN": 0.003, "HSE06": -0.004, "PBEsol": 0.004}}, "sites": [{"height_ang": -0.44, "segregation_energy_eV": {"r2SCAN": 0.016, "HSE06": 0.012, "PBEsol": 0.019}, "r2SCAN": {"without_the_guest": {"stacking": "cubic", "neighbours_ang": "4 Cd at 2.660"}, "neighbours_ang": "3 Cd at 3.017, 1 Cd at 3.052", "move_off_the_site_ang": 0.02, "bader_charge_e": -0.5, "gap_on_a_mesh_that_misses_the_band_edges_eV": 1.66}}, {"height_ang": 3.1, "segregation_energy_eV": {"r2SCAN": 0.045, "HSE06": 0.043, "PBEsol": 0.044}, "r2SCAN": {"without_the_guest": {"stacking": "cubic", "neighbours_ang": "4 Cd at 2.662"}, "neighbours_ang": "3 Cd at 3.022, 1 Cd at 3.034", "move_off_the_site_ang": 0.01, "bader_charge_e": -0.5, "gap_on_a_mesh_that_misses_the_band_edges_eV": 1.65}}, {"height_ang": -3.98, "segregation_energy_eV": {"r2SCAN": 0.003, "HSE06": -0.004, "PBEsol": 0.004}, "r2SCAN": {"without_the_guest": {"stacking": "hexagonal", "neighbours_ang": "3 Cd at 2.658, 1 Cd at 2.664"}, "neighbours_ang": "3 Cd at 3.017, 1 Cd at 3.046", "move_off_the_site_ang": 0.02, "bader_charge_e": -0.5, "gap_on_a_mesh_that_misses_the_band_edges_eV": 1.68}}, {"height_ang": -11.07, "segregation_energy_eV": {"r2SCAN": 0.0}, "r2SCAN": {"without_the_guest": {"stacking": "hexagonal", "neighbours_ang": "4 Cd at 2.661"}, "neighbours_ang": "3 Cd at 3.019, 1 Cd at 3.051", "move_off_the_site_ang": 0.02, "bader_charge_e": -0.5, "gap_on_a_mesh_that_misses_the_band_edges_eV": 1.72}}, {"height_ang": 13.74, "role": "the reference", "stands_at_eV": 0.051, "r2SCAN": {"without_the_guest": {"stacking": "hexagonal", "neighbours_ang": "4 Cd at 2.661"}, "neighbours_ang": "3 Cd at 3.020, 1 Cd at 3.052", "move_off_the_site_ang": 0.03, "bader_charge_e": -0.5, "gap_on_a_mesh_that_misses_the_band_edges_eV": 1.71}}], "clean_fault_r2SCAN": {"energy_mJ_per_m2": 1.7, "expansion_along_the_normal_ang": 0.0, "volume_for_each_site_ang3": 29.0}, "perfect_crystal_r2SCAN": {"space_group": "P6_3mc (186)", "unstrained_cell_to_which_the_indices_refer": {"a_ang": 4.347, "b_ang": 4.347, "c_ang": 7.089, "alpha": 90.0, "beta": 90.0, "gamma": 120.0}, "bulk_modulus_at_fixed_shape_and_sites_GPa": 52, "unstrained_gap_on_its_own_denser_mesh_eV": 1.08}, "structures_r2SCAN": {"about": "The atoms are those nearest the guest, in Å from it, with z along the fault's normal.", "cell_ang": [[13.04, -7.529, 0.0], [0.0, 15.057, 0.0], [-2.173, -1.255, 28.355]], "at_a_height_of_-0.44_ang": ["I 0.000 0.000 0.000", "Cd 0.000 -2.838 1.019", "Cd 2.459 1.420 1.021", "Cd -2.461 1.420 1.021", "Cd -0.002 -0.001 -3.052", "Se 2.218 -1.281 -3.554", "Se 0.000 2.562 -3.554", "Se -2.220 -1.282 -3.554", "Se 4.389 -0.020 0.000", "Se 2.178 3.811 0.000", "Se -2.212 -3.792 0.000", "Se 2.212 -3.792 0.000", "Se -4.390 -0.020 0.000", "Se -2.178 3.811 0.000", "Se 2.180 1.258 3.615", "Se -0.001 -2.518 3.614", "Se -2.180 1.257 3.615"], "at_the_reference": ["I 0.000 0.000 0.000", "Cd -2.463 -1.419 1.018", "Cd -0.004 2.844 1.018", "Cd 2.463 -1.422 1.019", "Cd -0.004 0.001 -3.052", "Se 2.216 -1.280 -3.555", "Se -0.003 2.565 -3.555", "Se -2.223 -1.281 -3.554", "Se 2.173 -3.814 0.005", "Se 2.213 3.793 0.004", "Se 4.390 0.025 0.004", "Se -2.178 -3.813 0.004", "Se -4.394 0.025 0.004", "Se -2.219 3.793 0.004", "Se -2.194 -1.264 3.615", "Se -0.001 2.533 3.615", "Se 2.193 -1.265 3.615", "Cd -0.001 0.000 4.439"]}, "run_times": ["r²SCAN relaxation of the perfect crystal, in VASP (4 atoms): 225 s on 16 vCPUs (AMD EPYC).", "r²SCAN relaxation of a fault, with single points of it and of the perfect crystal, in VASP, 2 runs (16 to 28 atoms): 248 to 739 s each on 32 vCPUs (AMD EPYC).", "a search of a guest's sites and forms on the learned potential PET-MAD (192 atoms): 120 s on 16 vCPUs (AMD EPYC).", "r²SCAN runs of the wide cell without a guest, in VASP, 2 runs (192 atoms): 1,272 to 6,526 s each on 32 vCPUs (AMD EPYC, Intel Xeon).", "r²SCAN relaxation and single point of a guest at one site, in VASP, 5 runs (192 atoms): 4,439 to 7,775 s each on 32 vCPUs (AMD EPYC, Intel Xeon).", "HSE06 single points on r²SCAN's structures, in VASP, 4 runs (192 atoms): 8,125 to 10,129 s each on 32 vCPUs (AMD EPYC).", "PBEsol search for the perfect crystal's volume, in VASP (4 atoms): 29 s on 16 vCPUs (Intel Xeon).", "PBEsol single points on r²SCAN's structures, in VASP, 4 runs (192 atoms): 779 to 955 s each on 32 vCPUs (AMD EPYC)."]}